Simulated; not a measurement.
{"formula": "La2ScRhO6", "space_group": "P2_1/c", "property": "elastic stiffness", "method": {"name": "r²SCAN, from the stresses under strains of about 1% with the atoms relaxed, at 0 K", "program": "dft", "known_error": "In our tests of r²SCAN on semiconductors and insulators without moments, the bulk modulus was typically 6% from the measured one (167 crystals), and the shear modulus 4%, mostly too high (57)."}, "notes": ["The constants are the independent ones, in Voigt's notation, with x along a and y in the plane of a and b.", "The first three moduli are a polycrystal's, as Hill's means of Reuss's and Voigt's bounds, and they give the sound speeds and the Debye temperature. The hydrostatic bulk modulus is a single crystal's, in the limit of zero pressure. The minimum conductivity is Cahill's estimate of what vibrations alone would carry in the same solid fully disordered, at high temperature, and isn't the crystal's.", "An elastically stable crystal can still have unstable vibrations.", "The remaining notes are on the crystal's structure and ground state.", "In our tests on compounds of Rh, Ir, Pd, Pt or Au with oxygen or a halogen, the gap in r²SCAN was typically 30 to 50% narrower than HSE06's, which may itself be too wide."], "structure": {"cell": {"a": 5.618, "b": 5.716, "c": 9.741, "beta": 124.95}, "sites": [["La", "4e", 0.2611, 0.0455, 0.7507], ["Sc", "2a", 0, 0, 0], ["Rh", "2d", 0.5, 0, 0.5], ["O", "4e", 0.1636, 0.0239, 0.2518], ["O", "4e", 0.255, 0.7062, 0.0472], ["O", "4e", 0.3422, 0.2083, 0.0461]], "relaxed_in": "r²SCAN", "starting_structure": "a guess, made by putting other elements into another crystal's structure, and relaxing or resizing it with learned potentials"}, "values": {"bulk_modulus_GPa": 179, "shear_modulus_GPa": 75.2, "young_modulus_GPa": 198, "poisson_ratio": 0.32, "elastically_stable": true, "elastic_constants_GPa": {"C11": 277, "C12": 164, "C13": 120, "C22": 241, "C23": 105, "C33": 326, "C44": 74.6, "C55": 62.0, "C66": 108, "C15": -6.9, "C25": -8.6, "C35": 10.2, "C46": -2.1}, "density_g_per_cm3": 6.76, "hydrostatic_bulk_modulus_GPa": 179, "bulk_modulus_bounds_GPa": [179, 180], "shear_modulus_bounds_GPa": [71.2, 79.1], "universal_anisotropy_index": 0.57, "bulk_over_shear_modulus": 2.39, "young_moduli_along_x_y_z_GPa": [156, 139, 262], "linear_compressibilities_along_x_y_z_per_TPa": [1.41, 2.43, 1.76], "longitudinal_sound_speed_km_per_s": 6.43, "transverse_sound_speed_km_per_s": 3.34, "mean_sound_speed_km_per_s": 3.73, "debye_temperature_K": 475, "minimum_lattice_thermal_conductivity_W_per_m_K": 1.3}, "ground_state": {"method": "r²SCAN", "program": "dft", "energy_above_hull_meV_per_atom": 0, "magnetic_order": "none"}, "run_times": {"this_property": ["r²SCAN relaxation in a fixed cell for the elastic constants, 9 runs (20 atoms, 72 k-points): from 14 s (2 steps) to 33 s (4 steps) on 16 vCPUs (AMD EPYC), summing to 3.3 min."]}}